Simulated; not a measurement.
{"series": "On β-ZrF₄(100), one Zr atom takes one NMe₃ after another", "what_changes": "their number", "about": "These values are gathered from the members' own records, and the series may have further members that aren't given here. A pair of members is compared in the methods that have both. The methods disagree on it if two put it in opposite orders, each by more than any stated margin, and it's otherwise too close to tell if one is within that margin. Signs are counted likewise. A percentage is null where the mean size is within the margin. Agreement between methods doesn't show that they're right.", "quantities": [{"quantity": "the energy of the whole removal from this site, in eV", "methods_and_checks": ["A model of a step in thermal atomic layer etching. Materials and reagents are varied systematically, so this pair needn't be a known or workable etch. Each value is the energy of its equation's right side less the left, so a large positive one is a very unfavourable step. What isn't in square brackets is a gas. Each gas is the one written molecule, though some would condense or form dimers, as those of Al and Ga do strongly. Plane-wave PAW DFT, with no zero-point terms. Learned potentials proposed the structures, r²SCAN+rVV10 converged them, and any other method is a single point on those. RPBE has no dispersion term, so can put a state that dispersion binds, as it does a large adsorbed molecule, far too high. This sort of step hasn't been checked against measurements on surfaces. With two or more ligands on the atom, one search alone can miss a far lower form. "], "members": [{"member": "1", "note": "[surface] + NMe₃ → [vacancy] + ZrF₄(NMe₃).", "r²SCAN+rVV10": 2.22, "HSE06-D3(BJ)": 1.99, "rev-vdW-DF2": 1.51, "RPBE": 0.07, "ωB97M-V": 2.27}, {"member": "2", "note": "[surface] + 2 NMe₃ → [vacancy] + ZrF₄(NMe₃)₂.", "r²SCAN+rVV10": 1.23, "HSE06-D3(BJ)": 1.14, "rev-vdW-DF2": 0.69, "RPBE": -0.15, "ωB97M-V": 1.28}], "agreement": {"margin": 0.03, "all methods but RPBE": {"on_each_member's_sign": {"agree": 2, "disagree": 0}, "on_each_pair's_order": {"agree": 1, "disagree": 0}}, "all methods": {"on_each_member's_sign": {"agree": 1, "disagree": 1}, "on_each_pair's_order": {"agree": 1, "disagree": 0}}, "HSE06-D3(BJ) against r²SCAN+rVV10": {"on_each_member's_sign": {"agree": 2, "disagree": 0}, "on_each_pair's_order": {"agree": 1, "disagree": 0}, "mean_difference": -0.16, "mean_absolute_difference_as_percent_of_the_mean_size": 9.3, "mean_absolute_difference_in_changes_between_members_as_percent_of_their_mean_size": 14.1}, "rev-vdW-DF2 against r²SCAN+rVV10": {"on_each_member's_sign": {"agree": 2, "disagree": 0}, "on_each_pair's_order": {"agree": 1, "disagree": 0}, "mean_difference": -0.625, "mean_absolute_difference_as_percent_of_the_mean_size": 36.2, "mean_absolute_difference_in_changes_between_members_as_percent_of_their_mean_size": 17.2}, "ωB97M-V against r²SCAN+rVV10": {"on_each_member's_sign": {"agree": 2, "disagree": 0}, "on_each_pair's_order": {"agree": 1, "disagree": 0}, "mean_difference": 0.05, "mean_absolute_difference_as_percent_of_the_mean_size": 2.9, "mean_absolute_difference_in_changes_between_members_as_percent_of_their_mean_size": 0.0}, "RPBE against r²SCAN+rVV10": {"on_each_member's_sign": {"agree": 1, "disagree": 1}, "on_each_pair's_order": {"agree": 1, "disagree": 0}, "mean_difference": -1.77, "mean_absolute_difference_as_percent_of_the_mean_size": 102.3, "mean_absolute_difference_in_changes_between_members_as_percent_of_their_mean_size": 77.8}}}, {"quantity": "the energy of the whole removal from the bulk crystal, in eV", "methods_and_checks": ["A model of a step in thermal atomic layer etching. Materials and reagents are varied systematically, so this pair needn't be a known or workable etch. Each value is the energy of its equation's right side less the left, so a large positive one is a very unfavourable step. What isn't in square brackets is a gas. Each gas is the one written molecule, though some would condense or form dimers, as those of Al and Ga do strongly. Plane-wave PAW DFT, with no zero-point terms. Learned potentials proposed the structures, r²SCAN+rVV10 converged them, and any other method is a single point on those. RPBE has no dispersion term, so can put a state that dispersion binds, as it does a large adsorbed molecule, far too high. This sort of step hasn't been checked against measurements on surfaces. With two or more ligands on the atom, one search alone can miss a far lower form. "], "members": [{"member": "1", "note": "[Zr's share of the crystal] + NMe₃ → ZrF₄(NMe₃).", "r²SCAN+rVV10": 1.36, "HSE06-D3(BJ)": 1.17, "rev-vdW-DF2": 0.83, "RPBE": -0.2, "ωB97M-V": 1.4}, {"member": "2", "note": "[Zr's share of the crystal] + 2 NMe₃ → ZrF₄(NMe₃)₂.", "r²SCAN+rVV10": 0.37, "HSE06-D3(BJ)": 0.33, "rev-vdW-DF2": 0.01, "RPBE": -0.43, "ωB97M-V": 0.41}], "agreement": {"margin": 0.03, "all methods but RPBE": {"on_each_member's_sign": {"agree": 1, "disagree": 0, "too_close_to_tell": 1}, "on_each_pair's_order": {"agree": 1, "disagree": 0}}, "all methods": {"on_each_member's_sign": {"agree": 0, "disagree": 2}, "on_each_pair's_order": {"agree": 1, "disagree": 0}}, "HSE06-D3(BJ) against r²SCAN+rVV10": {"on_each_member's_sign": {"agree": 2, "disagree": 0}, "on_each_pair's_order": {"agree": 1, "disagree": 0}, "mean_difference": -0.115, "mean_absolute_difference_as_percent_of_the_mean_size": 13.3, "mean_absolute_difference_in_changes_between_members_as_percent_of_their_mean_size": 15.2}, "rev-vdW-DF2 against r²SCAN+rVV10": {"on_each_member's_sign": {"agree": 1, "disagree": 0, "too_close_to_tell": 1}, "on_each_pair's_order": {"agree": 1, "disagree": 0}, "mean_difference": -0.445, "mean_absolute_difference_as_percent_of_the_mean_size": 51.4, "mean_absolute_difference_in_changes_between_members_as_percent_of_their_mean_size": 17.2}, "ωB97M-V against r²SCAN+rVV10": {"on_each_member's_sign": {"agree": 2, "disagree": 0}, "on_each_pair's_order": {"agree": 1, "disagree": 0}, "mean_difference": 0.04, "mean_absolute_difference_as_percent_of_the_mean_size": 4.6, "mean_absolute_difference_in_changes_between_members_as_percent_of_their_mean_size": 0.0}, "RPBE against r²SCAN+rVV10": {"on_each_member's_sign": {"agree": 0, "disagree": 2}, "on_each_pair's_order": {"agree": 1, "disagree": 0}, "mean_difference": -1.18, "mean_absolute_difference_as_percent_of_the_mean_size": 136.4, "mean_absolute_difference_in_changes_between_members_as_percent_of_their_mean_size": 76.8}}}]}